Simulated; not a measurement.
{"material": "Fm-3m Au(110) on Pnma LaScO₃(001)", "family": "metals on semiconductors and insulators", "design": {"substrate": "LaScO3", "film": "Au", "fit": 1}, "method": "One abrupt interface between two stoichiometric slabs in vacuum, at 0 K, with the film strained to the substrate. Indices are on the axes of each space group's standard setting. Each crystal was relaxed beforehand in r²SCAN+rVV10 in VASP. The learned potential PET-MAD ranked its faces and endings, and with D3 chose the arrangement, and but for magnetic metals and some other magnets set the film's thinning and inner displacements and each slab's far face, which DFT holds as they are. r²SCAN+rVV10 in our DFT code (PAW, 480 eV, dipole correction) relaxed up to 6 Å on each side of the interface, and the same atoms of each slab alone, for up to three pairs of endings. The values are those of the pair with the highest work of separation less the cost of its two cuts, which is the potential's less what the bare slabs gain in DFT. Band edges are those of the unstrained bulk crystals in HSE06, plus any spin–orbit shift from r²SCAN in VASP, lined up by the atoms' potentials in each slab's middle, and followed to the interface along any field there.", "check_against_measurements": {"summary": "The barriers were compared with published measurements on 249 pairs, whatever face was measured and with a pair's two barriers related by its measured gap, and were 0.45 eV off for electrons and 0.53 for holes (root mean square), with the largest misses on wide gaps. Their differences between two substrates under one metal beat predicting none, though for electrons only narrowly without the gaps of over 5 eV, but those between two metals on one substrate didn't: they were 0.44 eV off against 0.38, though 70% of those measured at 0.2 eV or more had the right sign. The works were compared with those of 62 pairs, mostly from liquid drops on ceramics or glass and then raised by 28% (the median by which the solid metals' calculated surface energies exceed their liquids' measured surface tensions), and were 0.76 J/m² too high on average, most of all on nitrides, SiC and diamond, and their differences were worse than predicting none (1.04 against 0.54 J/m²). The dipole is unchecked. Where two metals' barriers were calculated to differ by 0.65 eV or more, the measured difference was typically a third of that, so a ranking of metals is the calculation's, and may not hold in real contacts. The 25 electron barriers that were calculated at 0.6 eV or less, with 1.5 eV or more for holes, were 0.5 eV too low on average. About a fifth of the library was added after this comparison: most of its magnets, ordered alloys and semimetals, every crystal of over 24 atoms, and those with Pr, Nd or a noble gas. Eleven electron barriers with those metals, seven of them Cr's, were then 0.77 eV off, or 0.43 without Cr on BN, which was 2.2 eV too low. Three more were stopped unfinished.", "properties": {"electron barrier": {"bar": "missed, with an error in a change of substrate of 0.63 eV, against a bar of 0.40 and 1.31 for predicting no change", "least_change_taken_as_resolved": "0.65 eV"}, "hole barrier": {"bar": "missed, with an error in a change of substrate of 0.80 eV, against a bar of 0.40 and 1.71 for predicting no change", "least_change_taken_as_resolved": "0.8 eV"}}, "failed": {"a barrier's change between two metals on one substrate": "an error of 0.44 eV, against a bar of 0.40 and 0.38 for predicting no change", "work of separation": "an error in a change of 1.04 J/m², against a bar of 0.45 and 0.54 for predicting no change"}}, "known_limit": "Against measurements of liquid metals on crystals with a gap, this method's works of separation did worse than predicting no change. They are those of ideal, clean faces, and can be many times the measured ones, above all on diamond, SiC and nitrides.", "warnings": ["Nothing tests how far the two crystals would react in time, or whether this interface could be grown. Other faces, endings or oxygen contents can give very different values."], "substrate": {"formula": "LaScO3", "space_group": "Pnma", "lattice_lengths_A": [5.786, 8.083, 5.672], "face": "(001)", "cells_in_the_ending": 1, "outer_planes_before_relaxing": "O₂, O at 0.6 Å, La₂Sc₂ at 1.2 Å, O at 1.7 Å", "on_the_relaxed_bare_face": "each element's outermost atom lies at a depth of 0.0 Å for O, 0.6 Å for La and 0.9 Å for Sc", "hse06_gap_eV": 5.84, "r2scan_rvv10_gap_without_spin_orbit_coupling_eV": 4.51, "spin_orbit_coupling_included": true, "bare_ionisation_energy_eV": 6.61, "bare_electron_affinity_eV": 0.78}, "film": {"formula": "Au", "space_group": "Fm-3m", "lattice_lengths_A": [4.112, 4.112, 4.112], "face": "(110)", "cells_in_the_ending": 1, "outer_planes_before_relaxing": "Au, Au at 1.5 Å, Au at 2.9 Å", "note": "The lattice lengths are the unstrained crystal's, and the bare levels the strained film's.", "bare_work_function_eV": 5.03}, "fit": "4 cells of Au(110) on 1 of LaScO₃(001), with [1-10] along [100], in 46.8 Å² and 102 atoms; the film is strained by −0.5% and −1.7% in the plane and +1.8% along its normal", "values": {"electron_barrier_eV": 3.44, "hole_barrier_eV": 2.4, "work_of_separation_J_per_m2": 1.11, "shortest_distance_across_A": 2.15, "interface_dipole_eV": 0.81}, "standard_errors": {}, "definitions": {"electron_barrier_eV": "The substrate's conduction edge less the Fermi level.", "hole_barrier_eV": "The Fermi level less the substrate's valence edge.", "work_of_separation_J_per_m2": "The energy to part the interface into two relaxed slabs, with the film still strained.", "shortest_distance_across_A": "The shortest distance between an atom of the substrate and one of the film.", "interface_dipole_eV": "How far joining raises the film's levels against the substrate's, from where a common vacuum level puts them."}, "search": ["the learned potential PET-MAD, with D3's dispersion, relaxed 32 placings of 2 pairs of endings, and has a work of separation of 1.19 J/m² for this one", "LaScO₃ ends, before relaxing and in one cell of its face, in O₂, O at 0.6 Å, La₂Sc₂ at 1.2 Å, O at 1.7 Å"], "other_endings": ["in the same DFT with LaScO₃ ending in O, O at 0.5 Å, O at 1.1 Å, La₂Sc₂ at 1.7 Å (the cut goes through a plane of O₂, and leaves it partly filled, with O), which ranks 0.17 J/m² behind: electron barrier 3.05 eV, hole barrier 2.79 eV, dipole +0.79 eV and work of separation 1.04 J/m², with a bare ionisation energy of 7.02 eV for LaScO₃ and Au–O nearest across (its joined cell's furthest atom, of O, moved 1.22 Å; less sure, for a rearranged joined cell and a rearranged bare slab)"], "bonding": "shortest distance across 2.15 Å (Au–O, the film's atom first); contacts within 1.17 times their covalent radii and 0.7 Å of both atoms' shortest: Au–O 4.3 per nm² at 2.15 Å, Au–Sc 4.3 per nm² at 3.24 Å, Au–La 10.7 per nm² at 3.67–3.90 Å", "structure": {"cell_A": [[5.786, 0.0, 0.0], [0.0, 8.083, 0.0], [0.0, 0.0, 44.8]], "symbols": "O O O La Sc Sc La O O O O O O La Sc Sc La O O O O O O La Sc Sc La O O O O O O La Sc Sc La O O O O O O La Sc Sc La O O O O O O La Sc Sc La O O O O O O La Sc Sc La O O O Au Au Au Au Au Au Au Au Au Au Au Au Au Au Au Au Au Au Au Au Au Au Au Au Au Au Au Au Au Au Au Au", "substrate_atoms": 70, "positions_from_the_learned_potential_A": [[2.02, 3.92, 6.96], [2.03, 0.13, 6.96], [0.11, 6.06, 7.4], [3.05, 2.03, 7.77], [0.2, 8.04, 7.86], [0.2, 4.09, 7.86], [2.76, 6.07, 7.7], [5.53, 2.02, 8.0], [4.12, 4.44, 8.97], [4.12, 7.68, 8.97], [1.12, 4.36, 9.59], [1.13, 7.76, 9.59], [2.67, 2.02, 10.07], [5.51, 6.06, 10.54], [2.92, 8.08, 10.63], [2.92, 4.04, 10.63], [0.25, 2.02, 10.69], [3.1, 6.06, 11.19], [4.59, 3.58, 11.8], [4.59, 0.46, 11.8], [1.71, 3.61, 12.3], [1.71, 0.43, 12.3], [0.19, 6.06, 12.9], [3.15, 2.02, 13.4], [0.0, 0.0, 13.46], [0.0, 4.04, 13.46], [2.64, 6.06, 13.52], [5.6, 2.02, 14.02], [4.07, 4.47, 14.62], [4.07, 7.66, 14.62], [1.18, 4.47, 15.14], [1.18, 7.66, 15.14], [2.71, 2.02, 15.73], [5.53, 6.06, 16.23], [2.89, 0.0, 16.3], [2.89, 4.04, 16.3], [0.25, 2.02, 16.36], [3.08, 6.06, 16.86], [4.61, 3.61, 17.45], [4.61, 0.43, 17.45], [1.71, 3.61, 17.98], [1.71, 0.43, 17.98], [0.19, 6.06, 18.57], [3.15, 2.02, 19.07], [0.0, 0.0, 19.13], [0.0, 4.04, 19.13], [2.64, 6.06, 19.2], [5.6, 2.02, 19.7], [4.07, 4.47, 20.29], [4.07, 7.66, 20.29], [1.22, 4.47, 20.78], [1.22, 7.65, 20.78], [2.71, 2.02, 21.41], [5.53, 6.06, 21.89], [2.9, 0.0, 21.98], [2.9, 4.03, 21.98], [0.29, 2.02, 22.05], [3.04, 6.06, 22.53], [4.77, 3.83, 22.89], [4.77, 0.2, 22.89], [1.74, 3.61, 23.71], [1.74, 0.42, 23.71], [0.25, 6.06, 24.37], [2.94, 2.02, 25.13], [5.65, 0.04, 24.67], [5.65, 4.0, 24.67], [2.61, 6.06, 24.83], [5.44, 2.02, 24.94], [3.83, 4.23, 25.55], [3.83, 7.89, 25.55], [5.65, 2.04, 37.84], [4.2, 4.06, 36.53], [5.65, 2.04, 34.95], [4.2, 4.06, 33.5], [5.64, 2.04, 32.01], [4.2, 4.05, 30.48], [5.67, 2.04, 28.99], [4.22, 4.1, 27.68], [5.65, 6.08, 37.84], [4.2, 0.02, 36.53], [5.65, 6.08, 34.95], [4.2, 0.02, 33.5], [5.64, 6.09, 32.01], [4.2, 0.03, 30.48], [5.68, 6.08, 29.05], [4.22, 8.07, 27.68], [2.76, 2.04, 37.84], [1.31, 4.06, 36.53], [2.75, 2.04, 34.95], [1.31, 4.06, 33.5], [2.76, 2.04, 32.0], [1.31, 4.05, 30.55], [2.72, 2.04, 28.97], [1.29, 4.08, 27.58], [2.76, 6.08, 37.84], [1.31, 0.02, 36.53], [2.75, 6.08, 34.95], [1.31, 0.02, 33.5], [2.76, 6.08, 32.01], [1.31, 0.04, 30.54], [2.71, 6.08, 29.03], [1.29, 0.0, 27.58]], "relaxed_positions_A": [[2.02, 3.92, 6.96], [2.03, 0.13, 6.96], [0.11, 6.06, 7.4], [3.05, 2.03, 7.77], [0.2, 8.04, 7.86], [0.2, 4.09, 7.86], [2.76, 6.07, 7.7], [5.53, 2.02, 8.0], [4.12, 4.44, 8.97], [4.12, 7.68, 8.97], [1.12, 4.36, 9.59], [1.13, 7.76, 9.59], [2.67, 2.02, 10.07], [5.51, 6.06, 10.54], [2.92, 8.08, 10.63], [2.92, 4.04, 10.63], [0.25, 2.02, 10.69], [3.1, 6.06, 11.19], [4.59, 3.58, 11.8], [4.59, 0.46, 11.8], [1.71, 3.61, 12.3], [1.71, 0.43, 12.3], [0.19, 6.06, 12.9], [3.15, 2.02, 13.4], [0.0, 0.0, 13.46], [0.0, 4.04, 13.46], [2.64, 6.06, 13.52], [5.6, 2.02, 14.02], [4.07, 4.47, 14.62], [4.07, 7.66, 14.62], [1.18, 4.47, 15.14], [1.18, 7.66, 15.14], [2.71, 2.02, 15.73], [5.53, 6.06, 16.23], [2.89, 0.0, 16.3], [2.89, 4.04, 16.3], [0.25, 2.02, 16.36], [3.08, 6.06, 16.86], [4.61, 3.61, 17.45], [4.61, 0.43, 17.45], [1.71, 3.61, 17.98], [1.71, 0.43, 17.98], [0.19, 6.06, 18.57], [3.15, 2.02, 19.07], [0.0, 0.0, 19.13], [0.0, 4.04, 19.13], [2.64, 6.06, 19.2], [5.6, 2.02, 19.7], [4.07, 4.47, 20.29], [4.07, 7.66, 20.29], [1.21, 4.45, 20.8], [1.21, 7.68, 20.8], [2.74, 2.02, 21.45], [5.53, 6.06, 21.88], [2.9, 0.01, 21.98], [2.9, 4.03, 21.98], [0.28, 2.02, 22.04], [3.03, 6.06, 22.52], [4.76, 3.83, 22.93], [4.76, 0.21, 22.93], [1.76, 3.64, 23.73], [1.76, 0.4, 23.73], [0.25, 6.06, 24.41], [2.98, 2.02, 25.08], [5.68, 0.04, 24.69], [5.68, 4.01, 24.69], [2.64, 6.06, 24.81], [5.48, 2.02, 24.97], [3.86, 4.24, 25.6], [3.86, 7.89, 25.6], [5.64, 2.04, 37.84], [4.19, 4.06, 36.53], [5.64, 2.04, 34.95], [4.19, 4.06, 33.49], [5.63, 2.04, 32.01], [4.19, 4.05, 30.51], [5.64, 2.04, 29.01], [4.2, 4.1, 27.71], [5.64, 6.08, 37.84], [4.19, 0.01, 36.53], [5.64, 6.08, 34.95], [4.19, 0.02, 33.49], [5.63, 6.08, 32.01], [4.19, 0.03, 30.51], [5.66, 6.08, 29.07], [4.2, 8.06, 27.71], [2.75, 2.04, 37.84], [1.3, 4.06, 36.53], [2.74, 2.04, 34.95], [1.29, 4.06, 33.49], [2.75, 2.04, 32.0], [1.3, 4.04, 30.56], [2.7, 2.04, 28.97], [1.27, 4.07, 27.62], [2.75, 6.08, 37.84], [1.3, 0.01, 36.53], [2.74, 6.08, 34.95], [1.29, 0.02, 33.49], [2.75, 6.08, 32.0], [1.3, 0.04, 30.56], [2.69, 6.08, 29.05], [1.27, 0.0, 27.62]], "largest_force_eV_per_A": 0.041}, "run_times": ["structure search with the learned potential PET-MAD and D3 (102 atoms): 220 s on 16 vCPUs (AMD EPYC).", "r²SCAN+rVV10 potentials and edges of a bulk crystal in our DFT code (20 atoms): 11 s on 16 vCPUs (AMD EPYC).", "HSE06 band edges of a bulk crystal in our DFT code (20 atoms): 10 s on 60 vCPUs (AMD EPYC).", "r²SCAN+rVV10 relaxation of a slab in our DFT code, 5 runs (32 to 102 atoms): 38 to 380 s each on 16 vCPUs (AMD EPYC).", "r²SCAN+rVV10 single point of a slab in our DFT code, 5 runs (32 to 102 atoms): 32 to 262 s each on 16 vCPUs (AMD EPYC, Intel Xeon)."]}